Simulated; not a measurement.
{"formula": "Rb3LiOsO4", "space_group": "C2/c", "property": "Bader charges", "method": {"name": "r²SCAN, with Bader's analysis of the density", "program": "our DFT code", "known_error": "In our tests on over 100 crystals, our DFT code's and VASP's mean charges of an element differed by 0.01 e in the median, and by about 0.3 e at most, in perchlorates, where our DFT code's match a calculation with all the electrons."}, "notes": ["A Bader charge is not an oxidation state: in a salt it's usually smaller, and in an alloy it also counts how the atoms share the space.", "Our own script averages the atoms' charges, and gives any maximum of the density on a bond between two like atoms of a non-metal or metalloid to those atoms.", "The values leave out spin–orbit coupling.", "The remaining notes are on the crystal's structure and ground state.", "With spin–orbit coupling a gap in r²SCAN is usually too narrow, so it needn't be nearer the real one than the gap without.", "The magnetic orders were compared without spin–orbit coupling, which is strong on Os, and can change which is lowest.", "r²SCAN can choose the wrong magnetic order, or give one to a crystal that really has none."], "caution": "The crystal's structure or ground state is in some doubt; see the notes after the results.", "structure": {"cell": {"a": 10.862, "b": 10.182, "c": 6.145, "beta": 105.6}, "sites": [["Rb", "4e", 0, 0.0941, 0.25], ["Rb", "8f", 0.1567, 0.4116, 0.4715], ["Li", "4e", 0, 0.7657, 0.25], ["Os", "4c", 0.25, 0.25, 0], ["O", "8f", 0.0929, 0.3207, 0.0231], ["O", "8f", 0.1575, 0.1466, 0.7528]], "relaxed_in": "r²SCAN", "starting_structure": "a guess, made by putting other elements into another crystal's structure, and relaxing or resizing it with learned potentials"}, "values": {"mean_charges_e": {"Rb": 0.83, "Li": 0.88, "Os": 1.55, "O": -1.23}, "mean_basin_volumes_Å3": {"Rb": 24.9, "Li": 2.9, "Os": 20.0, "O": 16.5}}, "ground_state": {"method": "r²SCAN", "program": "our DFT code", "energy_above_hull_meV_per_atom": 0, "magnetic_order": "antiferromagnetic"}, "notes_on_the_results": {"notes": ["The remaining notes are on the crystal's structure and ground state.", "The ground state's band edges weren't searched for again with spin–orbit coupling, so its gap with that may be too wide.", "Without a U, the gap in r²SCAN of a compound with moments on an open d shell can be several times too narrow."]}, "run_times": {"this_property": ["Our DFT code, r²SCAN single point with Bader charges (36 atoms, 60 k-points, spin-polarised): 2.2 min on 16 vCPUs (Intel Xeon)."]}}